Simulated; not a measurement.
{"property": "binding of a point defect to a dislocation", "host": "Mo", "host_structure": "bcc", "dislocation": "1/2⟨111⟩ edge dislocation", "burgers_vector": "1/2⟨111⟩, 2.71 Å long", "line": "⟨112⟩", "glide_plane": "{110}", "defect": "interstitial F", "series": ["Interstitials at the 1/2⟨111⟩ edge dislocation in Mo, by defect", "Interstitial F at the dislocations of Mo, by dislocation", "Interstitial F at the 1/2⟨111⟩ edge dislocation in bcc elements, by host"], "definition": "The defect's energy in the perfect crystal less that at its best place found at the core, each over the same cell without it, so that a positive value means attraction. The defect is defined by the atoms added and removed, and may take any shape.", "cell": "A periodic cell of 609 atoms, 7.7 Å long along the line, has two straight dislocations of opposite sign. Each lies 24 Å from the nearest other, and the cell was strained to cancel its mean normal stresses across the line, which leaves shear stresses of up to 0.1 GPa. One dislocation takes the defect.", "method": "Plane-wave PAW DFT in our DFT code, at 0 K, with no vibrations or spin–orbit coupling. Every run has a cutoff of 330 eV (the middle of its fade, and below the program's default for many elements) and Gaussian smearing of 0.25 eV. PBEsol relaxed the structures, at its own lattice. The values in r²SCAN and RPBE are single points on those, scaled to each one's own volume. Each supercell's energy follows our DFT code's search for lower electronic states, magnetic ones included. The reference is a perfect supercell of 216 atoms with the same length along the line. Forces are under 0.02 eV/Å, with the atoms over 11 Å across the line from the defect held, on a 1×1×2 k-mesh that is shifted by a quarter step. Half-shifted meshes of 2×2×8 and 3×3×8 in the two cells, run from the same moments with no new search, change PBEsol's binding by +0.04 eV, which is added to each method's value. They also decide between places within 0.08 eV.", "search": "At the core the learned potential PET-MAD made 88 relaxations, from unlike hollows and other places and from random leaps. DFT relaxed 3 structures: the lowest of those. The perfect crystal was searched likewise, with 3 in DFT.", "known_errors": "This kind of calculation narrowly missed its check against measurements. r²SCAN gave 9 of 13 bindings within a factor of 1.5 (median error 18%), while H in Al, N in Fe, O in Ta and Ag in Al were 36 to 70% too weak. Differences between like cases had 13 of 16 signs right, but a median error of 53%, where 50% was allowed. That covers only the hosts Al, Fe, Ni, Cu, Ag, Ta and W. In a test with embedded-atom potentials, this cell bound a vacancy 6% more strongly in W and 2% more strongly in Fe than a cell over twice as wide. In 5 DFT repeats, a line at least half as long again changed the binding by 0.015 eV (3%) on average. In 11 random cases, a search twice as wide and from another seed changed none by over 0.03 eV (3%). On nine bindings in Al, Cu, Mo and W, eight of them in smaller cells, r²SCAN in VASP differed by 0.012 eV (2%) on average, and by at most 0.035 eV (9%). On 27 in Al, Nb and Ta it differed by 0.029 eV (4%) on average, and most for Fe, whose moments differed too: by 0.12 eV (14%) in Ta, and by 0.23 eV in Nb, where our DFT code found no binding. In 58 tests of r²SCAN, PBEsol and RPBE on small cells, these settings gave forces within 0.5% of those at 600 eV with the default cores.", "binding_energy_eV": {"PBEsol": 2.9, "r²SCAN": 2.95, "RPBE": 2.84}, "agreement": "All find attraction. They span 0.11 eV, or 4% of their mean size.", "structures_in_PBEsol": {"about": "Of the main states. Atoms are given in Å from the guest, with z along the line, and at the core y normal to {110}. The crystal's nearest neighbours are 2.71 Å apart. An interstitial's clean site is the six nearest atoms of the clean cell. A Löwdin charge depends on its basis, and suits only a comparison of the two places.", "clean_core": {"atoms_unlike_the_crystal's_by_common_neighbour_analysis_in_7.67_ang_of_line": {"other": 12}}, "at_the_core": {"ang_from_the_core's_middle": 1.9, "side": "away from the extra half-plane (stretched)", "clean_site's_Voronoi_volume_percent_over_the_crystal's": 6.5, "nearest_atoms": "5 Mo at 2.13–2.66 Å", "host_atoms_that_moved_over_0.3_bonds": 0, "Lowdin_charge_e": -0.4, "moment_added_to_the_cell_muB": 0.0, "atoms": ["F 0.00 0.00 0.00", "Mo 1.08 -0.09 -1.84", "Mo -0.46 2.07 -0.45", "Mo -1.97 -0.20 0.92", "Mo 2.01 -0.09 0.96", "Mo 0.82 -2.49 -0.42", "Mo -1.66 -2.50 -0.43", "Mo 0.63 2.06 2.17", "Mo -2.74 -0.09 -1.76", "Mo -0.83 -2.45 2.13", "Mo 2.61 2.14 -0.40", "Mo -0.15 -0.08 3.43", "Mo 1.63 -2.38 2.17", "Mo -2.37 2.03 2.16", "Mo -1.37 1.97 -2.96", "Mo -0.05 -2.45 -2.96", "Mo 1.65 2.10 -2.98", "Mo -3.38 2.11 -0.44", "Mo 3.31 -2.24 -0.42"]}, "in_the_perfect_crystal": {"nearest_atoms": "4 Mo at 2.02–2.03 Å", "host_atoms_that_moved_over_0.3_bonds": 0, "Lowdin_charge_e": -0.32, "moment_added_to_the_cell_muB": 0.0, "atoms": ["F 0.00 0.00 0.00", "Mo -0.53 -0.65 1.84", "Mo 1.58 -0.64 -1.09", "Mo 0.53 1.93 0.35", "Mo -1.58 -0.64 -1.10", "Mo 2.30 -0.57 1.61", "Mo -0.48 1.70 -2.28", "Mo 0.46 -2.83 0.33", "Mo -2.31 1.70 0.31", "Mo 0.45 -0.57 -3.49", "Mo 1.36 1.66 2.88", "Mo -1.37 1.68 2.86", "Mo -0.45 -2.79 -2.23", "Mo 2.26 1.68 -2.25", "Mo 3.19 1.67 0.31", "Mo -3.20 -0.55 1.58", "Mo -2.28 -2.79 0.33"]}}, "run_times": ["PBEsol relaxation of the host alone in the dipole's cell, with a search for lower electronic states, in our DFT code (609 atoms): 185 s on one H200.", "a search of a defect's sites and shapes, with the learned potential PET-MAD, 2 runs (216 to 609 atoms): 168 to 369 s each on 16 vCPUs (AMD EPYC).", "PBEsol relaxation of the defect in the dipole's cell, with a search for lower electronic states, in our DFT code, 3 runs (610 atoms): 174 to 192 s each on one H200.", "PBEsol single point of the host alone in the dipole's cell, on a finer mesh, in our DFT code (609 atoms): 98 s on one H100.", "PBEsol single point of the defect in the dipole's cell, on a finer mesh, in our DFT code (610 atoms): 89 s on one H200.", "r²SCAN single point of the defect in the dipole's cell, with a search for lower electronic states, in our DFT code (610 atoms): 334 s on one H100.", "r²SCAN single point of the host alone in the dipole's cell, with a search for lower electronic states, in our DFT code (609 atoms): 339 s on one H100.", "RPBE single point of the defect in the dipole's cell, with a search for lower electronic states, in our DFT code (610 atoms): 143 s on one H200.", "RPBE single point of the host alone in the dipole's cell, with a search for lower electronic states, in our DFT code (609 atoms): 151 s on one H200.", "PBEsol relaxation of the host alone in the perfect supercell, with a search for lower electronic states, in our DFT code (216 atoms): 730 s on 16 vCPUs (AMD EPYC).", "PBEsol relaxation of the defect in the perfect supercell, with a search for lower electronic states, in our DFT code, 3 runs (217 atoms): 786 to 1,033 s each on 16 vCPUs (AMD EPYC).", "PBEsol single point of the host alone in the perfect supercell, on a finer mesh, in our DFT code (216 atoms): 25 s on one H200.", "PBEsol single point of the defect in the perfect supercell, on a finer mesh, in our DFT code (217 atoms): 31 s on one H200.", "r²SCAN single point of the defect in the perfect supercell, with a search for lower electronic states, in our DFT code (217 atoms): 1,290 s on 16 vCPUs (AMD EPYC).", "r²SCAN single point of the host alone in the perfect supercell, with a search for lower electronic states, in our DFT code (216 atoms): 1,361 s on 16 vCPUs (AMD EPYC).", "RPBE single point of the defect in the perfect supercell, with a search for lower electronic states, in our DFT code (217 atoms): 720 s on 16 vCPUs (AMD EPYC).", "RPBE single point of the host alone in the perfect supercell, with a search for lower electronic states, in our DFT code (216 atoms): 723 s on 16 vCPUs (AMD EPYC)."]}